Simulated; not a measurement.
{"series": "Al at the Σ7 (321)[-111] symmetric tilt boundary of fcc metals", "what_changes": "the host", "about": "These values are gathered from the members' own records, and the series may have further members that aren't given here. A pair of members is compared in the methods that have both. The methods disagree on it if two put it in opposite orders, each by more than any stated margin, and it's otherwise too close to tell if one is within that margin. Signs are counted likewise. A percentage is null where the mean size is within the margin. Agreement between methods doesn't show that they're right.", "quantities": [{"quantity": "segregation energy, in eV: the guest's lowest form at the boundary less its lowest in the bulk, so negative where it's bound", "methods_and_checks": ["r²SCAN relaxations, from a learned potential's search, with the other methods as single points on those structures, scaled to their own lattices. They're at 0 K, with one guest in a small periodic cell. In our tests on 14 cases in metals, twice the area moved the lowest segregation energy by 0.04 eV on average (6% of the mean size, and at most 0.20 eV), and the change in the work of separation by 0.05 eV on average (5% of the mean size, and at most 0.39 eV). Harder searches on other potentials found a form over 0.05 eV lower, in the bulk or at the boundary, in none of 40 random cases, and on the faces in 1 of 40. This sort missed its lab check, of segregation energies in metals. Differences between guests' enthalpies in one metal were off by 0.43 eV, or 139% of their measured size. The median of three of our higher-energy boundaries stood for a polycrystal. Ours is the lowest site's energy at 0 K, while a measurement is made hot, and averages over many sites."], "members": [{"member": "Cu", "r²SCAN": -0.13, "PBEsol": -0.18, "RPBE": -0.07}, {"member": "Rh", "r²SCAN": -0.12, "PBEsol": -0.19, "RPBE": -0.14}, {"member": "Ir", "r²SCAN": -0.08, "PBEsol": -0.18, "RPBE": -0.13}], "agreement": {"margin": 0.05, "all methods": {"on_each_member's_sign": {"agree": 3, "disagree": 0}, "on_each_pair's_order": {"agree": 0, "disagree": 0, "too_close_to_tell": 3}}, "PBEsol against r²SCAN": {"on_each_member's_sign": {"agree": 3, "disagree": 0}, "on_each_pair's_order": {"agree": 0, "disagree": 0, "too_close_to_tell": 3}, "mean_difference": -0.0733, "mean_absolute_difference_as_percent_of_the_mean_size": 66.7, "mean_absolute_difference_in_changes_between_members_as_percent_of_their_mean_size": null}, "RPBE against r²SCAN": {"on_each_member's_sign": {"agree": 3, "disagree": 0}, "on_each_pair's_order": {"agree": 0, "disagree": 0, "too_close_to_tell": 3}, "mean_difference": -0.00333, "mean_absolute_difference_as_percent_of_the_mean_size": 39.4, "mean_absolute_difference_in_changes_between_members_as_percent_of_their_mean_size": null}}}, {"quantity": "change in the ideal work of separation, in eV for each guest, when the boundary is parted into two free faces, with the guest in its lowest form on or just under either face", "methods_and_checks": ["r²SCAN relaxations, from a learned potential's search, with the other methods as single points on those structures, scaled to their own lattices. They're at 0 K, with one guest in a small periodic cell. In our tests on 14 cases in metals, twice the area moved the lowest segregation energy by 0.04 eV on average (6% of the mean size, and at most 0.20 eV), and the change in the work of separation by 0.05 eV on average (5% of the mean size, and at most 0.39 eV). Harder searches on other potentials found a form over 0.05 eV lower, in the bulk or at the boundary, in none of 40 random cases, and on the faces in 1 of 40. This sort passed its lab check, of the sign of a guest's effect on cohesion in metals. Most of those measurements are loose, and the size of the change is unchecked."], "members": [{"member": "Cu", "r²SCAN": 0.0, "PBEsol": 0.03, "RPBE": 0.08}, {"member": "Rh", "note": "In r²SCAN, on the faces, the cell without the guest is magnetic, which may be an artefact.", "r²SCAN": -0.28, "PBEsol": -0.41, "RPBE": -0.13}, {"member": "Ir", "r²SCAN": -0.93, "PBEsol": -1.01, "RPBE": -0.71}], "agreement": {"margin": 0.05, "all methods": {"on_each_member's_sign": {"agree": 2, "disagree": 0, "too_close_to_tell": 1}, "on_each_pair's_order": {"agree": 3, "disagree": 0}}, "PBEsol against r²SCAN": {"on_each_member's_sign": {"agree": 2, "disagree": 0, "too_close_to_tell": 1}, "on_each_pair's_order": {"agree": 3, "disagree": 0}, "mean_difference": -0.06, "mean_absolute_difference_as_percent_of_the_mean_size": 19.8, "mean_absolute_difference_in_changes_between_members_as_percent_of_their_mean_size": 17.2}, "RPBE against r²SCAN": {"on_each_member's_sign": {"agree": 2, "disagree": 0, "too_close_to_tell": 1}, "on_each_pair's_order": {"agree": 3, "disagree": 0}, "mean_difference": 0.15, "mean_absolute_difference_as_percent_of_the_mean_size": 37.2, "mean_absolute_difference_in_changes_between_members_as_percent_of_their_mean_size": 15.1}}}]}